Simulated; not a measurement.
{"formula": "RaSr3Pd2O4F4", "space_group": "P4mm", "property": "plasma frequency and Fermi velocity", "method": {"name": "r²SCAN", "program": "The DFT code and BoltzTraP2 26.3.1", "known_error": "In our tests on 28 metals, its plasma frequencies missed the measured ones by 13% in the median and were mostly too high, most of all in the magnets Fe and FeSn, at 1.7 and 2.6 times the measured."}, "notes": ["BoltzTraP2 interpolated the bands from 612 irreducible k-points. The sums over the Fermi surface are at 300 K, without spin–orbit coupling. The plasma frequency is Drude's, unscreened. All electrons are taken to have one mean free path λ, which isn't calculated. Correlations that make electrons heavier are left out.", "These are the figures of the magnetic order that is given, and can change much with that order.", "The remaining notes are on the crystal's structure and ground state.", "Nearly all the compounds of Ra from which the hull is built are copies of like elements' compounds, so a missing competing phase is likelier than usual.", "Without a U, r²SCAN can turn an insulating oxide or halide with moments into a metal.", "r²SCAN can give a metal moments that are too large, or that the real one lacks, and can choose the wrong order."], "caution": "Some of these results are doubtful; see the notes after them.", "structure": {"cell": {"a": 4.08, "c": 13.301}, "sites": [["Ra", "1a", 0, 0, 0], ["Sr", "1a", 0, 0, 0.2818], ["Sr", "1b", 0.5, 0.5, 0.4977], ["Sr", "1b", 0.5, 0.5, 0.7603], ["Pd", "1a", 0, 0, 0.6251], ["Pd", "1b", 0.5, 0.5, 0.1412], ["O", "2c", 0.5, 0, 0.1582], ["O", "2c", 0.5, 0, 0.6308], ["F", "2c", 0.5, 0, 0.3919], ["F", "2c", 0.5, 0, 0.8678]], "relaxed_in": "r²SCAN", "starting_structure": "a guess, made by putting other elements into another crystal's structure, with its cell estimated from like compounds, by learned potentials and a fit to DFT's volumes"}, "values": {"plasma_frequency_eV": 1.81, "rms_fermi_velocity_1e5_m_per_s": 2.75, "resistivity_times_mean_free_path_1e-16_ohm_m2": 63.3, "lowest_plasma_frequency_eV": 0.01, "highest_plasma_frequency_eV": 2.22, "resistivity_times_mean_free_path_along_best_axis_1e-16_ohm_m2": 42.2, "resistivity_times_mean_free_path_along_worst_axis_1e-16_ohm_m2": null, "spin_polarisation_of_current_percent": -14}, "ground_state": {"method": "r²SCAN", "program": "dft", "energy_above_hull_meV_per_atom": 73, "magnetic_order": "ferromagnetic", "kind_of_order_is_decided_in_this_method": false}, "notes_on_the_results": {"notes": ["The plasma frequency is 2.22 eV in the ab plane and 0.01 along c, with a root mean square of 1.81.", "The resistivity times λ is 42.2 × 10⁻¹⁶ Ω m² in the ab plane and over 100000 along c, with a harmonic mean of 63.3. A product of over 999 isn't given as a value, since it is only rough, and the k-mesh's noise can make it far too low.", "The mean plasma frequency is 1.19 eV for the majority spin and 1.37 eV for the minority spin, which add in squares. In these sums the two spins have 0.04 and 0.22 states per eV and atom, with root-mean-square velocities of 4.62 and 2.25 × 10⁵ m/s. With one relaxation time, the current's spin polarisation is 14%, in favour of the minority spin.", "A plasma frequency under 0.2 eV may be mostly the k-mesh's noise."]}, "run_times": {"this_property": ["r²SCAN single point with band energies, 8 runs (14 atoms, 392 k-points, spin-polarised): from 82 s (bands at 110 k-points) to 3.4 min (bands at 320 k-points) on 16 vCPUs, summing to 21 min.", "BoltzTraP2, band interpolation and Boltzmann transport, 4 runs (14 atoms, 16 bands): from 5 s (110 irreducible k-points) to 8 s (612 irreducible k-points) on 4 vCPUs (Intel Xeon), summing to 24 s.", "Together these used 5.5 vCPU-hours."]}}